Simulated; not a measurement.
{"formula": "ThVN3", "space_group": "P1", "property": "Bader charges", "method": {"name": "r²SCAN, with Bader's analysis of the density", "program": "our DFT code", "known_error": "In our tests on over 100 crystals, our DFT code's and VASP's mean charges of an element differed by 0.01 e in the median, and by about 0.3 e at most, in perchlorates, where our DFT code's match a calculation with all the electrons."}, "notes": ["A Bader charge is not an oxidation state: in a salt it's usually smaller, and in an alloy it also counts how the atoms share the space.", "Our own script averages the atoms' charges, and gives any maximum of the density on a bond between two like atoms of a non-metal or metalloid to those atoms.", "The values leave out spin–orbit coupling.", "The remaining notes are on the crystal's structure and ground state.", "The gap in r²SCAN is typically 20 to 30% too narrow, by our tests."], "values": {"mean_charges_e": {"Th": 2.52, "V": 1.99, "N": -1.5}, "mean_basin_volumes_Å3": {"Th": 17.2, "V": 6.8, "N": 11.9}}, "structure": {"cell": {"a": 5.512, "b": 5.545, "c": 7.81, "alpha": 90.23, "beta": 90.4, "gamma": 90.1}, "sites": [["Th", "1a", 0, 0, 0], ["Th", "1a", 0.0006, 0.0747, 0.4994], ["Th", "1a", 0.4926, 0.5733, 0.4988], ["Th", "1a", 0.5075, 0.4957, 0.9986], ["V", "1a", 0.0309, 0.5342, 0.2402], ["V", "1a", 0.501, 0.0626, 0.7332], ["V", "1a", 0.5237, 0.0196, 0.2326], ["V", "1a", 0.989, 0.5646, 0.7344], ["N", "1a", 0.0619, 0.5413, 0.0116], ["N", "1a", 0.1907, 0.8157, 0.2963], ["N", "1a", 0.2021, 0.8114, 0.7183], ["N", "1a", 0.2691, 0.3264, 0.2945], ["N", "1a", 0.2875, 0.3114, 0.7218], ["N", "1a", 0.4221, 0.0348, 0.0125], ["N", "1a", 0.5601, 0.0193, 0.5093], ["N", "1a", 0.6927, 0.7418, 0.2226], ["N", "1a", 0.7119, 0.7253, 0.7889], ["N", "1a", 0.7701, 0.2361, 0.219], ["N", "1a", 0.7758, 0.2236, 0.7942], ["N", "1a", 0.92, 0.5121, 0.5122]], "relaxed_in": "r²SCAN", "starting_structure": "a guess, made by putting other elements into another crystal's structure, and relaxing or resizing it with learned potentials"}, "ground_state": {"method": "r²SCAN", "program": "our DFT code", "energy_above_hull_meV_per_atom": 0, "magnetic_order": "none"}, "run_times": {"this_property": ["Our DFT code, r²SCAN single point with Bader charges (20 atoms, 150 k-points): 53 s on 16 vCPUs (Intel Xeon)."]}}